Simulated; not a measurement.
{"series": "The cleavage of zinc-blende AlP", "what_changes": "the plane", "about": "These values are gathered from the members' own records, and the series may have further members that aren't given here. A pair of members is compared in the methods that have both. The methods disagree on it if two put it in opposite orders, each by more than any stated margin, and it's otherwise too close to tell if one is within that margin. Signs are counted likewise. A percentage is null where the mean size is within the margin. Agreement between methods doesn't show that they're right.", "quantities": [{"quantity": "the lowest relaxed work of separation, in J/m²", "methods_and_checks": ["The work of separation is the energy to part the crystal at a cut, per unit area, and so is the sum of the two new faces' energies. The rigid one moves the two sides apart with no atom relaxed, and the traction is its slope with the opening. r²SCAN relaxed a member in VASP 6.6.1 (a patched build), and any other functional is a single point on its structures, strained to its own lattice but for HSE06 and r²SCAN+rVV10. On the cases calculated so far, the main method missed its check against published measurements, most of them taken from abstracts or at second hand: Griffith's toughness was off by 31% (0.18 MPa√m) at the median of 37 measured planes of brittle crystals, and too low in 25, and the order was right in 92% of the pairs whose measurements differ by over 30%. The plane of lowest toughness was one that is seen to cleave most readily in 36 of 47 crystals."], "members": [{"member": "(1 1 1)", "note": "The narrow slab relaxed without the dipole correction, though its faces' levels differ by 1.6 eV. With it its ions would move a little, and those levels with them. The cut's two faces differ, and charge or a field can pass between them through so thin a slab. The work may then depend on its thickness. The rigid cut has no gap, as is usual for a polar cut, whose work may be much lower with a stepped cut in a larger cell than was searched.", "r2SCAN": 2.43, "PBEsol": 2.24, "r2SCAN+rVV10": 2.67, "HSE06": 2.36}, {"member": "(1 0 0)", "note": "From either of two starts, a single point for PBEsol's value kept under half the moments of the state that it repeats, so it may be another magnetic state's. The narrow slab relaxed without the dipole correction, though its faces' levels differ by 1.8 eV. With it its ions would move a little, and those levels with them. The cut's two faces differ, and charge or a field can pass between them through so thin a slab. The work may then depend on its thickness. The rigid cut has no gap, as is usual for a polar cut, whose work may be much lower with a stepped cut in a larger cell than was searched.", "r2SCAN": 3.03, "PBEsol": 2.79, "r2SCAN+rVV10": 3.28, "HSE06": 2.92}, {"member": "(1 1 0)", "r2SCAN": 2.09, "PBEsol": 1.997, "r2SCAN+rVV10": 2.35, "HSE06": 1.991}], "agreement": {"margin": 0.03, "all methods": {"on_each_member's_sign": {"agree": 3, "disagree": 0}, "on_each_pair's_order": {"agree": 3, "disagree": 0}}, "PBEsol against r2SCAN": {"on_each_member's_sign": {"agree": 3, "disagree": 0}, "on_each_pair's_order": {"agree": 3, "disagree": 0}, "mean_difference": -0.174, "mean_absolute_difference_as_percent_of_the_mean_size": 6.9, "mean_absolute_difference_in_changes_between_members_as_percent_of_their_mean_size": 15.6}, "r2SCAN+rVV10 against r2SCAN": {"on_each_member's_sign": {"agree": 3, "disagree": 0}, "on_each_pair's_order": {"agree": 3, "disagree": 0}, "mean_difference": 0.25, "mean_absolute_difference_as_percent_of_the_mean_size": 9.9, "mean_absolute_difference_in_changes_between_members_as_percent_of_their_mean_size": 2.1}, "HSE06 against r2SCAN": {"on_each_member's_sign": {"agree": 3, "disagree": 0}, "on_each_pair's_order": {"agree": 3, "disagree": 0}, "mean_difference": -0.093, "mean_absolute_difference_as_percent_of_the_mean_size": 3.7, "mean_absolute_difference_in_changes_between_members_as_percent_of_their_mean_size": 4.3}}}, {"quantity": "the rigid work of separation, in J/m²", "methods_and_checks": ["The work of separation is the energy to part the crystal at a cut, per unit area, and so is the sum of the two new faces' energies. The rigid one moves the two sides apart with no atom relaxed, and the traction is its slope with the opening. r²SCAN relaxed a member in VASP 6.6.1 (a patched build), and any other functional is a single point on its structures, strained to its own lattice but for HSE06 and r²SCAN+rVV10. On the cases calculated so far, the main method missed its check against published measurements, most of them taken from abstracts or at second hand: Griffith's toughness was off by 31% (0.18 MPa√m) at the median of 37 measured planes of brittle crystals, and too low in 25, and the order was right in 92% of the pairs whose measurements differ by over 30%. The plane of lowest toughness was one that is seen to cleave most readily in 36 of 47 crystals."], "members": [{"member": "(1 1 1)", "note": "The narrow slab relaxed without the dipole correction, though its faces' levels differ by 1.6 eV. With it its ions would move a little, and those levels with them. The cut's two faces differ, and charge or a field can pass between them through so thin a slab. The work may then depend on its thickness. The rigid cut has no gap, as is usual for a polar cut, whose work may be much lower with a stepped cut in a larger cell than was searched.", "r2SCAN": 3.72, "PBEsol": 3.64, "r2SCAN+rVV10": 3.95}, {"member": "(1 0 0)", "note": "From either of two starts, a single point for PBEsol's value kept under half the moments of the state that it repeats, so it may be another magnetic state's. The narrow slab relaxed without the dipole correction, though its faces' levels differ by 1.8 eV. With it its ions would move a little, and those levels with them. The cut's two faces differ, and charge or a field can pass between them through so thin a slab. The work may then depend on its thickness. The rigid cut has no gap, as is usual for a polar cut, whose work may be much lower with a stepped cut in a larger cell than was searched.", "r2SCAN": 5.38, "PBEsol": 5.08, "r2SCAN+rVV10": 5.61}, {"member": "(1 1 0)", "r2SCAN": 3.17, "PBEsol": 3.05, "r2SCAN+rVV10": 3.42}], "agreement": {"margin": 0.03, "all methods": {"on_each_member's_sign": {"agree": 3, "disagree": 0}, "on_each_pair's_order": {"agree": 3, "disagree": 0}}, "PBEsol against r2SCAN": {"on_each_member's_sign": {"agree": 3, "disagree": 0}, "on_each_pair's_order": {"agree": 3, "disagree": 0}, "mean_difference": -0.167, "mean_absolute_difference_as_percent_of_the_mean_size": 4.1, "mean_absolute_difference_in_changes_between_members_as_percent_of_their_mean_size": 10.0}, "r2SCAN+rVV10 against r2SCAN": {"on_each_member's_sign": {"agree": 3, "disagree": 0}, "on_each_pair's_order": {"agree": 3, "disagree": 0}, "mean_difference": 0.237, "mean_absolute_difference_as_percent_of_the_mean_size": 5.8, "mean_absolute_difference_in_changes_between_members_as_percent_of_their_mean_size": 0.9}}}, {"quantity": "the peak of the rigid traction, in GPa", "methods_and_checks": ["The work of separation is the energy to part the crystal at a cut, per unit area, and so is the sum of the two new faces' energies. The rigid one moves the two sides apart with no atom relaxed, and the traction is its slope with the opening. r²SCAN relaxed a member in VASP 6.6.1 (a patched build), and any other functional is a single point on its structures, strained to its own lattice but for HSE06 and r²SCAN+rVV10. On the cases calculated so far, the main method missed its check against published measurements, most of them taken from abstracts or at second hand: Griffith's toughness was off by 31% (0.18 MPa√m) at the median of 37 measured planes of brittle crystals, and too low in 25, and the order was right in 92% of the pairs whose measurements differ by over 30%. The plane of lowest toughness was one that is seen to cleave most readily in 36 of 47 crystals."], "members": [{"member": "(1 1 1)", "note": "The narrow slab relaxed without the dipole correction, though its faces' levels differ by 1.6 eV. With it its ions would move a little, and those levels with them. The cut's two faces differ, and charge or a field can pass between them through so thin a slab. The work may then depend on its thickness. The rigid cut has no gap, as is usual for a polar cut, whose work may be much lower with a stepped cut in a larger cell than was searched.", "r2SCAN": 21.9, "PBEsol": 20.8, "r2SCAN+rVV10": 22.4}, {"member": "(1 0 0)", "note": "From either of two starts, a single point for PBEsol's value kept under half the moments of the state that it repeats, so it may be another magnetic state's. The narrow slab relaxed without the dipole correction, though its faces' levels differ by 1.8 eV. With it its ions would move a little, and those levels with them. The cut's two faces differ, and charge or a field can pass between them through so thin a slab. The work may then depend on its thickness. The rigid cut has no gap, as is usual for a polar cut, whose work may be much lower with a stepped cut in a larger cell than was searched.", "r2SCAN": 35.0, "PBEsol": 31.8, "r2SCAN+rVV10": 35.3}, {"member": "(1 1 0)", "r2SCAN": 20.4, "PBEsol": 19.6, "r2SCAN+rVV10": 20.9}], "agreement": {"margin": 0.3, "all methods": {"on_each_member's_sign": {"agree": 3, "disagree": 0}, "on_each_pair's_order": {"agree": 3, "disagree": 0}}, "PBEsol against r2SCAN": {"on_each_member's_sign": {"agree": 3, "disagree": 0}, "on_each_pair's_order": {"agree": 3, "disagree": 0}, "mean_difference": -1.7, "mean_absolute_difference_as_percent_of_the_mean_size": 6.6, "mean_absolute_difference_in_changes_between_members_as_percent_of_their_mean_size": 16.4}, "r2SCAN+rVV10 against r2SCAN": {"on_each_member's_sign": {"agree": 3, "disagree": 0}, "on_each_pair's_order": {"agree": 3, "disagree": 0}, "mean_difference": 0.433, "mean_absolute_difference_as_percent_of_the_mean_size": 1.7, "mean_absolute_difference_in_changes_between_members_as_percent_of_their_mean_size": 1.4}}}, {"quantity": "Griffith's toughness at its least, in MPa√m", "methods_and_checks": ["The work of separation is the energy to part the crystal at a cut, per unit area, and so is the sum of the two new faces' energies. The rigid one moves the two sides apart with no atom relaxed, and the traction is its slope with the opening. r²SCAN relaxed a member in VASP 6.6.1 (a patched build), and any other functional is a single point on its structures, strained to its own lattice but for HSE06 and r²SCAN+rVV10. On the cases calculated so far, the main method missed its check against published measurements, most of them taken from abstracts or at second hand: Griffith's toughness was off by 31% (0.18 MPa√m) at the median of 37 measured planes of brittle crystals, and too low in 25, and the order was right in 92% of the pairs whose measurements differ by over 30%. The plane of lowest toughness was one that is seen to cleave most readily in 36 of 47 crystals."], "members": [{"member": "(1 1 1)", "note": "The narrow slab relaxed without the dipole correction, though its faces' levels differ by 1.6 eV. With it its ions would move a little, and those levels with them. The cut's two faces differ, and charge or a field can pass between them through so thin a slab. The work may then depend on its thickness. The rigid cut has no gap, as is usual for a polar cut, whose work may be much lower with a stepped cut in a larger cell than was searched.", "r2SCAN": 0.59}, {"member": "(1 0 0)", "note": "From either of two starts, a single point for PBEsol's value kept under half the moments of the state that it repeats, so it may be another magnetic state's. The narrow slab relaxed without the dipole correction, though its faces' levels differ by 1.8 eV. With it its ions would move a little, and those levels with them. The cut's two faces differ, and charge or a field can pass between them through so thin a slab. The work may then depend on its thickness. The rigid cut has no gap, as is usual for a polar cut, whose work may be much lower with a stepped cut in a larger cell than was searched.", "r2SCAN": 0.63}, {"member": "(1 1 0)", "r2SCAN": 0.52}]}]}